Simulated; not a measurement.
{"material": "I-42d AgInS₂(101) on P-62m NaO(10-10)", "family": "junctions of semiconductors and insulators", "design": {"substrate": "NaO", "film": "AgInS2", "fit": 1}, "method": "One abrupt interface between two stoichiometric slabs in vacuum, at 0 K, with the film strained to the substrate. Indices are on the axes of each space group's standard setting. Each crystal was relaxed beforehand in r²SCAN+rVV10 in VASP. The learned potential PET-MAD ranked its faces and endings, and with D3 chose the arrangement, and but for magnetic metals and some other magnets set the film's thinning and inner displacements and each slab's far face, which DFT holds as they are. r²SCAN+rVV10 in our DFT code (PAW, 480 eV, dipole correction) relaxed up to 6 Å on each side of the interface, and the same atoms of each slab alone, for up to three pairs of endings. The values are those of the pair with the highest work of separation less the cost of its two cuts, which is the potential's less what the bare slabs gain in DFT. Band edges are those of the unstrained bulk crystals in HSE06, plus any spin–orbit shift from r²SCAN in VASP, lined up by the atoms' potentials in each slab's middle, and followed to the interface along any field there.", "check_against_measurements": {"summary": "The valence offsets were compared with published measurements on 103 pairs, whatever face was measured, and the conduction offsets on 40, many of them derived from measured gaps. They were 0.91 and 0.93 eV off (root mean square). Half of the valence offsets were within 0.38 eV, but 19 missed by over 1 eV, and the worst by 3.9 eV. Sorted afterwards, those with a face that is said to be made neutral by a partly filled plane, or with a warning of a field, did no better than predicting no change, and those with a gap of over 6 eV were about 1.2 eV off. The work and the dipole are unchecked. About a fifth of the library was added after this comparison: most of its magnets, ordered alloys and semimetals, every crystal of over 24 atoms, and those with Pr, Nd or a noble gas.", "properties": {"valence offset": {"bar": "missed, with a mean error in a change of 0.92 eV, against a bar of 0.35 and 1.76 for predicting no change", "least_change_taken_as_resolved": "0.95 eV"}, "conduction offset": {"bar": "missed, with a mean error in a change of 0.70 eV, against a bar of 0.35 and 1.42 for predicting no change", "least_change_taken_as_resolved": "0.95 eV"}}}, "known_limit": "Our DFT code often warns that a k-mesh, which is shifted off Γ, lacks the crystal's symmetry. For 107 bulk crystals with that warning, the HSE06 gaps were within 0.1 eV of VASP's. Its effect on the slabs is untested.", "warnings": ["Nothing tests how far the two crystals would react in time, or whether this interface could be grown. Other faces, endings or oxygen contents can give very different values."], "caution": "Some of these results are doubtful; see the notes after them.", "substrate": {"formula": "NaO", "space_group": "P-62m", "lattice_lengths_A": [6.106, 6.106, 4.4], "face": "(10-10)", "cells_in_the_ending": 1, "outer_planes_before_relaxing": "NaO₂, Na at 0.3 Å, Na₂O₂ at 1.9 Å", "on_the_relaxed_bare_face": "each element's outermost atom lies at a depth of 0.0 Å for Na and 0.1 Å for O", "hse06_gap_eV": 3.98, "r2scan_rvv10_gap_without_spin_orbit_coupling_eV": 2.45, "spin_orbit_coupling_included": false, "bare_ionisation_energy_eV": 4.55, "bare_electron_affinity_eV": 0.57}, "film": {"formula": "AgInS2", "space_group": "I-42d", "lattice_lengths_A": [5.877, 5.877, 11.228], "face": "(101)", "cells_in_the_ending": 1, "outer_planes_before_relaxing": "S, In at 0.6 Å, S at 1.2 Å, In at 1.9 Å", "on_the_relaxed_bare_face": "each element's outermost atom lies at a depth of 0.0 Å for S, 1.2 Å for In and 2.8 Å for Ag", "note": "The lattice lengths are the unstrained crystal's, and the bare levels the strained film's.", "hse06_gap_eV": 1.45, "r2scan_rvv10_gap_without_spin_orbit_coupling_eV": 0.78, "spin_orbit_coupling_included": true, "bare_ionisation_energy_eV": 6.47, "bare_electron_affinity_eV": 5.01}, "fit": "2 cells of AgInS₂(101) on 3 of NaO(10-10), with [010] along [1-210], in 80.6 Å² and 224 atoms; the film is strained by +4.2% and +3.9% in the plane and −5.0% along its normal", "values": {"valence_offset_eV": 0.73, "conduction_offset_eV": -1.8, "work_of_separation_J_per_m2": 0.96, "shortest_distance_across_A": 2.15, "interface_dipole_eV": 2.65, "alignment": "straddling (type I), with the lower conduction edge in AgInS₂ and the higher valence edge in AgInS₂"}, "standard_errors": {}, "definitions": {"valence_offset_eV": "The film's valence edge less the substrate's.", "conduction_offset_eV": "The film's conduction edge less the substrate's.", "work_of_separation_J_per_m2": "The energy to part the interface into two relaxed slabs, with the film still strained.", "shortest_distance_across_A": "The shortest distance between an atom of the substrate and one of the film.", "interface_dipole_eV": "How far joining raises the film's levels against the substrate's, from where a common vacuum level puts them."}, "search": ["the learned potential PET-MAD, with D3's dispersion, relaxed 32 placings of 2 pairs of endings, and has a work of separation of 1.06 J/m² for this one", "NaO ends, before relaxing and in one cell of its face, in NaO₂, Na at 0.3 Å, Na₂O₂ at 1.9 Å", "AgInS₂ ends, before relaxing and in one cell of its face, in S, In at 0.6 Å, S at 1.2 Å, In at 1.9 Å"], "other_endings": ["in the same DFT with AgInS₂ ending in Ag, S at 0.7 Å, Ag at 1.3 Å, S at 2.0 Å, which ranks 0.30 J/m² behind: valence offset −0.43 eV, conduction offset −2.95 eV, dipole +1.32 eV and work of separation 0.66 J/m², with a bare ionisation energy of 6.30 eV for AgInS₂ and Ag–O nearest across (its joined cell's furthest atom, of Ag, moved 2.15 Å; less sure, for a field in a slab, a rearranged joined cell, a rearranged bare slab and the start of a reaction or of mixing)"], "bonding": "shortest distance across 2.15 Å (In–O, the film's atom first); contacts within 1.17 times their covalent radii and 0.7 Å of both atoms' shortest: In–O 3.7 per nm² at 2.15–2.31 Å, S–Na 11.2 per nm² at 2.57–3.17 Å, In–Na 1.2 per nm² at 3.33 Å", "structure": {"cell_A": [[0.0, 6.106, 0.0], [-13.2, 0.0, 0.0], [0.0, 0.0, 60.48]], "symbols": "Na O O Na Na Na O O Na O O Na Na O O Na Na Na O O Na O O Na Na O O Na Na Na O O Na O O Na Na O O Na Na Na O O Na O O Na Na O O Na Na Na O O Na O O Na Na O O Na Na Na O O Na O O Na Na O O Na Na Na O O Na O O Na Na O O Na Na Na O O Na O O Na Na O O Na Na Na O O Na O O Na Na O O Na Na Na O O Na O O Na Na O O Na Na Na O O Na O O Na Na O O Na Na Na O O Na O O Na Ag S Ag S In S In S Ag S Ag S In S In S Ag S Ag S In S In S Ag S Ag S In S In S Ag S Ag S In S In S Ag S Ag S In S In S Ag S Ag S In S In S Ag S Ag S In S In S Ag S Ag S In S In S Ag S Ag S In S In S", "substrate_atoms": 144, "positions_from_the_learned_potential_A": [[-6.6, 4.46, 7.94], [-5.16, 6.07, 8.15], [-8.05, 6.07, 8.14], [-8.8, 2.0, 8.18], [-8.8, 4.88, 9.86], [-6.6, 0.82, 9.78], [-5.84, 3.07, 9.7], [-7.36, 3.06, 9.7], [-8.8, 2.13, 11.37], [-5.17, 0.01, 11.59], [-8.03, 0.01, 11.58], [-6.6, 4.17, 11.73], [-6.6, 1.12, 13.15], [-5.17, 3.05, 13.32], [-8.03, 3.05, 13.32], [-8.8, 5.19, 13.5], [-8.8, 1.83, 15.08], [-6.6, 3.87, 15.08], [-5.84, 6.11, 15.08], [-7.36, 6.11, 15.08], [-8.8, 5.19, 16.67], [-5.17, 3.05, 16.85], [-8.03, 3.05, 16.85], [-6.6, 1.12, 17.02], [-6.6, 4.17, 18.44], [-5.17, 6.11, 18.61], [-8.03, 6.11, 18.61], [-8.8, 2.14, 18.79], [-8.8, 4.89, 20.37], [-6.6, 0.82, 20.37], [-5.84, 3.05, 20.37], [-7.36, 3.05, 20.37], [-8.8, 2.14, 21.96], [-5.17, 0.0, 22.13], [-8.03, 0.0, 22.13], [-6.6, 4.17, 22.31], [-6.61, 1.11, 23.78], [-5.17, 3.09, 23.93], [-8.03, 2.95, 23.95], [-8.81, 5.08, 24.06], [-9.0, 1.41, 25.56], [-6.76, 3.8, 25.85], [-5.9, 0.16, 25.83], [-7.37, 5.96, 25.64], [-9.11, 5.22, 27.5], [-4.71, 3.05, 27.56], [-8.9, 1.55, 27.97], [-6.37, 1.39, 27.88], [-2.2, 4.46, 7.94], [-0.76, 6.07, 8.15], [-3.65, 6.07, 8.14], [-4.4, 2.0, 8.18], [-4.4, 4.88, 9.86], [-2.2, 0.82, 9.78], [-1.44, 3.07, 9.7], [-2.96, 3.06, 9.7], [-4.4, 2.13, 11.37], [-0.77, 0.01, 11.59], [-3.63, 0.01, 11.58], [-2.2, 4.17, 11.73], [-2.2, 1.12, 13.15], [-0.77, 3.05, 13.32], [-3.63, 3.05, 13.32], [-4.4, 5.19, 13.5], [-4.4, 1.83, 15.08], [-2.2, 3.87, 15.08], [-1.44, 6.11, 15.08], [-2.96, 6.11, 15.08], [-4.4, 5.19, 16.67], [-0.77, 3.05, 16.85], [-3.63, 3.05, 16.85], [-2.2, 1.12, 17.02], [-2.2, 4.17, 18.44], [-0.77, 6.11, 18.61], [-3.63, 6.11, 18.61], [-4.4, 2.14, 18.79], [-4.4, 4.89, 20.37], [-2.2, 0.82, 20.37], [-1.44, 3.05, 20.37], [-2.96, 3.05, 20.37], [-4.4, 2.14, 21.96], [-0.77, 0.0, 22.13], [-3.63, 0.0, 22.13], [-2.2, 4.17, 22.31], [-2.2, 1.16, 23.7], [-0.79, 3.12, 23.86], [-3.64, 3.11, 23.9], [-4.45, 5.24, 24.13], [-4.32, 1.92, 25.69], [-2.15, 4.05, 25.6], [-1.4, 0.13, 25.62], [-2.91, 0.11, 25.72], [-4.48, 5.19, 27.25], [-0.83, 3.37, 27.4], [-3.24, 3.3, 27.5], [-2.16, 1.34, 27.68], [-11.0, 4.46, 7.94], [-9.56, 6.07, 8.15], [-12.45, 6.07, 8.14], [-0.0, 2.0, 8.18], [-0.0, 4.88, 9.86], [-11.0, 0.82, 9.78], [-10.24, 3.07, 9.7], [-11.76, 3.06, 9.7], [-0.0, 2.13, 11.37], [-9.57, 0.01, 11.59], [-12.43, 0.01, 11.58], [-11.0, 4.17, 11.73], [-11.0, 1.12, 13.15], [-9.57, 3.05, 13.32], [-12.43, 3.05, 13.32], [0.0, 5.19, 13.5], [0.0, 1.83, 15.08], [-11.0, 3.87, 15.08], [-10.24, 6.11, 15.08], [-11.76, 6.11, 15.08], [0.0, 5.19, 16.67], [-9.57, 3.05, 16.85], [-12.43, 3.05, 16.85], [-11.0, 1.12, 17.02], [-11.0, 4.17, 18.44], [-9.57, 6.11, 18.61], [-12.43, 6.11, 18.61], [0.0, 2.14, 18.79], [0.0, 4.89, 20.37], [-11.0, 0.82, 20.37], [-10.24, 3.05, 20.37], [-11.76, 3.05, 20.37], [0.0, 2.14, 21.96], [-9.57, 0.0, 22.13], [-12.43, 0.0, 22.13], [-11.0, 4.17, 22.31], [-11.02, 1.13, 23.62], [-9.55, 2.94, 23.88], [-12.47, 3.1, 23.83], [-13.13, 5.24, 24.07], [-0.1, 1.97, 25.66], [-10.93, 3.41, 25.64], [-10.56, 5.67, 25.49], [-11.37, 0.81, 25.82], [-12.7, 5.43, 26.86], [-9.25, 2.81, 27.2], [-12.56, 3.33, 27.25], [-11.21, 1.77, 27.99], [-11.04, 5.01, 51.97], [-3.0, 3.74, 52.54], [-1.59, 2.23, 51.18], [-12.33, 3.27, 51.0], [-3.69, 4.88, 50.51], [-1.72, 0.19, 49.8], [-12.9, 4.95, 49.22], [-11.03, 0.37, 48.6], [-2.42, 1.99, 48.04], [-0.43, 3.48, 47.36], [-11.64, 2.0, 46.69], [-2.95, 0.33, 46.11], [-1.02, 4.97, 45.47], [-12.2, 0.23, 44.89], [-3.59, 1.92, 44.31], [-1.66, 3.38, 43.66], [-12.78, 1.99, 43.09], [-4.2, 0.42, 42.42], [-2.2, 5.05, 41.74], [-0.11, 0.33, 41.16], [-11.38, 4.97, 40.52], [-2.76, 3.28, 39.94], [-0.75, 1.92, 39.36], [-12.02, 3.38, 38.72], [-3.34, 5.04, 38.14], [-1.36, 0.42, 37.47], [-12.56, 5.05, 36.79], [-3.87, 3.38, 36.21], [-1.94, 1.92, 35.57], [-13.13, 3.28, 35.0], [-11.11, 1.92, 34.41], [-2.69, 0.4, 33.72], [-0.75, 4.93, 33.19], [-11.91, 0.35, 32.69], [-3.54, 1.68, 31.58], [-1.53, 3.3, 31.31], [-12.8, 1.81, 30.93], [-3.89, 0.03, 29.69], [-1.89, 4.34, 29.09], [-0.19, 0.21, 29.15], [-4.44, 1.96, 51.97], [-9.6, 0.69, 52.54], [-8.19, 5.29, 51.18], [-5.73, 0.21, 51.0], [-10.29, 1.83, 50.51], [-8.32, 3.25, 49.8], [-6.3, 1.9, 49.22], [-4.43, 3.42, 48.6], [-9.02, 5.04, 48.04], [-7.03, 0.42, 47.36], [-5.04, 5.05, 46.69], [-9.55, 3.38, 46.11], [-7.62, 1.92, 45.47], [-5.6, 3.28, 44.89], [-10.19, 4.97, 44.31], [-8.26, 0.33, 43.66], [-6.18, 5.04, 43.09], [-10.8, 3.48, 42.42], [-8.8, 2.0, 41.74], [-6.71, 3.38, 41.16], [-4.78, 1.92, 40.52], [-9.36, 0.23, 39.94], [-7.35, 4.97, 39.36], [-5.42, 0.33, 38.72], [-9.94, 1.99, 38.14], [-7.96, 3.48, 37.47], [-5.96, 2.0, 36.79], [-10.47, 0.33, 36.21], [-8.54, 4.97, 35.57], [-6.53, 0.23, 35.0], [-4.51, 4.97, 34.41], [-9.25, 3.44, 33.75], [-7.11, 2.12, 33.4], [-5.2, 3.53, 32.5], [-9.85, 5.18, 31.85], [-7.82, 0.54, 31.38], [-5.9, 5.09, 30.71], [-10.92, 3.36, 30.3], [-8.72, 2.37, 29.96], [-7.14, 3.95, 28.96]], "relaxed_positions_A": [[-6.6, 4.46, 7.94], [-5.16, 6.07, 8.15], [-8.05, 6.07, 8.14], [-8.8, 2.0, 8.18], [-8.8, 4.88, 9.86], [-6.6, 0.82, 9.78], [-5.84, 3.07, 9.7], [-7.36, 3.06, 9.7], [-8.8, 2.13, 11.37], [-5.17, 0.01, 11.59], [-8.03, 0.01, 11.58], [-6.6, 4.17, 11.73], [-6.6, 1.12, 13.15], [-5.17, 3.05, 13.32], [-8.03, 3.05, 13.32], [-8.8, 5.19, 13.5], [-8.8, 1.83, 15.08], [-6.6, 3.87, 15.08], [-5.84, 6.11, 15.08], [-7.36, 6.11, 15.08], [-8.8, 5.19, 16.67], [-5.17, 3.05, 16.85], [-8.03, 3.05, 16.85], [-6.6, 1.12, 17.02], [-6.6, 4.17, 18.44], [-5.17, 6.11, 18.61], [-8.03, 6.11, 18.61], [-8.8, 2.14, 18.79], [-8.8, 4.89, 20.37], [-6.6, 0.82, 20.37], [-5.84, 3.05, 20.37], [-7.36, 3.05, 20.37], [-8.8, 2.14, 21.96], [-5.17, 0.0, 22.13], [-8.03, 0.0, 22.13], [-6.6, 4.17, 22.31], [-6.61, 1.11, 23.78], [-5.18, 3.09, 23.94], [-8.02, 2.94, 23.96], [-8.82, 5.08, 24.06], [-9.0, 1.4, 25.58], [-6.73, 3.79, 25.83], [-5.9, 0.16, 25.83], [-7.37, 5.94, 25.63], [-9.1, 5.23, 27.47], [-4.72, 3.07, 27.57], [-8.9, 1.53, 27.98], [-6.36, 1.4, 27.92], [-2.2, 4.46, 7.94], [-0.76, 6.07, 8.15], [-3.65, 6.07, 8.14], [-4.4, 2.0, 8.18], [-4.4, 4.88, 9.86], [-2.2, 0.82, 9.78], [-1.44, 3.07, 9.7], [-2.96, 3.06, 9.7], [-4.4, 2.13, 11.37], [-0.77, 0.01, 11.59], [-3.63, 0.01, 11.58], [-2.2, 4.17, 11.73], [-2.2, 1.12, 13.15], [-0.77, 3.05, 13.32], [-3.63, 3.05, 13.32], [-4.4, 5.19, 13.5], [-4.4, 1.83, 15.08], [-2.2, 3.87, 15.08], [-1.44, 6.11, 15.08], [-2.96, 6.11, 15.08], [-4.4, 5.19, 16.67], [-0.77, 3.05, 16.85], [-3.63, 3.05, 16.85], [-2.2, 1.12, 17.02], [-2.2, 4.17, 18.44], [-0.77, 6.11, 18.61], [-3.63, 6.11, 18.61], [-4.4, 2.14, 18.79], [-4.4, 4.89, 20.37], [-2.2, 0.82, 20.37], [-1.44, 3.05, 20.37], [-2.96, 3.05, 20.37], [-4.4, 2.14, 21.96], [-0.77, 0.0, 22.13], [-3.63, 0.0, 22.13], [-2.2, 4.17, 22.31], [-2.21, 1.16, 23.71], [-0.79, 3.13, 23.86], [-3.64, 3.11, 23.91], [-4.45, 5.25, 24.13], [-4.33, 1.91, 25.7], [-2.16, 4.05, 25.6], [-1.4, 0.14, 25.64], [-2.91, 0.11, 25.72], [-4.48, 5.21, 27.24], [-0.83, 3.39, 27.39], [-3.25, 3.3, 27.5], [-2.14, 1.34, 27.67], [-11.0, 4.46, 7.94], [-9.56, 6.07, 8.15], [-12.45, 6.07, 8.14], [-0.0, 2.0, 8.18], [-0.0, 4.88, 9.86], [-11.0, 0.82, 9.78], [-10.24, 3.07, 9.7], [-11.76, 3.06, 9.7], [-0.0, 2.13, 11.37], [-9.57, 0.01, 11.59], [-12.43, 0.01, 11.58], [-11.0, 4.17, 11.73], [-11.0, 1.12, 13.15], [-9.57, 3.05, 13.32], [-12.43, 3.05, 13.32], [0.0, 5.19, 13.5], [0.0, 1.83, 15.08], [-11.0, 3.87, 15.08], [-10.24, 6.11, 15.08], [-11.76, 6.11, 15.08], [0.0, 5.19, 16.67], [-9.57, 3.05, 16.85], [-12.43, 3.05, 16.85], [-11.0, 1.12, 17.02], [-11.0, 4.17, 18.44], [-9.57, 6.11, 18.61], [-12.43, 6.11, 18.61], [0.0, 2.14, 18.79], [0.0, 4.89, 20.37], [-11.0, 0.82, 20.37], [-10.24, 3.05, 20.37], [-11.76, 3.05, 20.37], [0.0, 2.14, 21.96], [-9.57, 0.0, 22.13], [-12.43, 0.0, 22.13], [-11.0, 4.17, 22.31], [-11.02, 1.12, 23.62], [-9.55, 2.94, 23.89], [-12.46, 3.1, 23.85], [-13.11, 5.24, 24.08], [-0.09, 1.98, 25.66], [-10.92, 3.39, 25.65], [-10.58, 5.66, 25.47], [-11.37, 0.8, 25.84], [-12.71, 5.42, 26.86], [-9.25, 2.81, 27.22], [-12.56, 3.32, 27.28], [-11.21, 1.75, 28.01], [-11.05, 5.01, 51.99], [-3.01, 3.74, 52.56], [-1.61, 2.23, 51.2], [-12.35, 3.27, 51.02], [-3.71, 4.88, 50.53], [-1.74, 0.19, 49.81], [-12.92, 4.95, 49.24], [-11.05, 0.37, 48.62], [-2.44, 1.99, 48.06], [-0.45, 3.47, 47.38], [-11.65, 2.0, 46.71], [-2.97, 0.33, 46.13], [-1.04, 4.97, 45.49], [-12.22, 0.23, 44.91], [-3.61, 1.92, 44.33], [-1.68, 3.38, 43.68], [-12.8, 1.99, 43.11], [-4.21, 0.42, 42.43], [-2.21, 5.05, 41.76], [-0.13, 0.33, 41.18], [-11.4, 4.97, 40.54], [-2.78, 3.28, 39.96], [-0.77, 1.92, 39.38], [-12.04, 3.38, 38.74], [-3.36, 5.04, 38.16], [-1.37, 0.42, 37.49], [-12.58, 5.05, 36.81], [-3.89, 3.38, 36.23], [-1.96, 1.92, 35.59], [-13.14, 3.28, 35.02], [-11.13, 1.92, 34.43], [-2.7, 0.39, 33.74], [-0.75, 4.92, 33.18], [-11.92, 0.34, 32.7], [-3.53, 1.68, 31.6], [-1.53, 3.29, 31.32], [-12.8, 1.8, 30.93], [-3.89, 0.02, 29.71], [-1.9, 4.32, 29.08], [-0.19, 0.2, 29.17], [-4.45, 1.96, 51.99], [-9.61, 0.69, 52.56], [-8.21, 5.28, 51.2], [-5.75, 0.21, 51.02], [-10.31, 1.83, 50.53], [-8.34, 3.24, 49.81], [-6.32, 1.9, 49.24], [-4.45, 3.42, 48.62], [-9.04, 5.04, 48.06], [-7.05, 0.42, 47.38], [-5.05, 5.05, 46.71], [-9.57, 3.38, 46.13], [-7.64, 1.92, 45.49], [-5.62, 3.28, 44.91], [-10.21, 4.97, 44.33], [-8.28, 0.33, 43.68], [-6.2, 5.04, 43.11], [-10.81, 3.47, 42.43], [-8.81, 2.0, 41.76], [-6.73, 3.38, 41.18], [-4.8, 1.92, 40.54], [-9.38, 0.23, 39.96], [-7.37, 4.97, 39.38], [-5.44, 0.33, 38.74], [-9.96, 1.99, 38.16], [-7.97, 3.47, 37.49], [-5.98, 2.0, 36.81], [-10.49, 0.33, 36.23], [-8.56, 4.97, 35.59], [-6.54, 0.23, 35.02], [-4.53, 4.97, 34.43], [-9.27, 3.45, 33.77], [-7.13, 2.11, 33.39], [-5.21, 3.52, 32.52], [-9.85, 5.19, 31.85], [-7.82, 0.55, 31.39], [-5.89, 5.08, 30.73], [-10.91, 3.36, 30.31], [-8.72, 2.37, 29.95], [-7.14, 3.97, 28.97]], "largest_force_eV_per_A": 0.034}, "notes_on_the_results": {"warnings": ["The joined cell has rearranged, moving an atom of O in NaO by 1.8 Å, and another search could end elsewhere.", "Alone, the slab of NaO has rearranged, moving an atom of O by 1.8 Å, much as in the joined cell. Its bare levels are that slab's, and the work is measured against it."]}, "run_times": ["structure search with the learned potential PET-MAD and D3 (224 atoms): 595 s on 16 vCPUs (AMD EPYC).", "r²SCAN+rVV10 potentials and edges of a bulk crystal in our DFT code, 2 runs (8 to 12 atoms): 7 s each on 16 vCPUs (AMD EPYC).", "HSE06 band edges of a bulk crystal in our DFT code, 2 runs (8 to 12 atoms): 8 to 20 s each on 16 vCPUs (AMD EPYC).", "r²SCAN+rVV10 relaxation of a slab in our DFT code, 5 runs (80 to 224 atoms): 68 to 953 s each on 16 vCPUs (AMD EPYC, Intel Xeon).", "r²SCAN+rVV10 single point of a slab in our DFT code, 5 runs (80 to 224 atoms): 41 to 2,105 s each on 16 vCPUs (AMD EPYC, Intel Xeon)."]}